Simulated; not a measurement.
{"formula": "Ca(PF6)F", "space_group": "P-1", "property": "infrared spectrum", "method": {"name": "r²SCAN, from the harmonic vibrations at Γ and the Born charges", "program": "dft", "known_error": "In our tests of r²SCAN on 200 measured infrared and Raman lines of 41 crystals, half of the frequencies were within 1.6% and nine in ten within 7%, soft ones worst, but no intensity was compared with a measurement."}, "notes": ["By symmetry, the optical modes are 27Ag, seen in Raman spectra alone; and 24Au, seen in infrared spectra alone.", "Only a few kinds of bond are examined in naming a mode's motion, so it may also stretch others.", "The lines are at their harmonic, transverse frequencies. Stability away from Γ wasn't calculated. Intensities are areas, averaged over directions and for a mole of the formula as it's written. A relative one has the largest as 100, and is null where symmetry forbids the line. Only the main shares of the kinetic energy are given.", "The remaining notes are on the crystal's structure and ground state.", "The gap of a halide in r²SCAN is typically 25 to 35% too narrow, by our tests."], "caution": "Some of these results are doubtful; see the notes after them.", "structure": {"cell": {"a": 4.449, "b": 7.227, "c": 6.987, "alpha": 75.19, "beta": 85.89, "gamma": 77.79}, "sites": [["Ca", "2i", 0.2188, 0.161, 0.3294], ["P", "2i", 0.3238, 0.3138, 0.8095], ["F", "2i", 0.0755, 0.1964, 0.9332], ["F", "2i", 0.0863, 0.5197, 0.8053], ["F", "2i", 0.1819, 0.3076, 0.6035], ["F", "2i", 0.267, 0.9003, 0.5957], ["F", "2i", 0.4296, 0.5692, 0.3066], ["F", "2i", 0.4404, 0.8918, 0.1903], ["F", "2i", 0.458, 0.3138, 0.0201]], "relaxed_in": "r²SCAN", "starting_structure": "a guess, made by putting other elements into another crystal's structure, and relaxing or resizing it with learned potentials"}, "values": {"infrared_active_lines": 24, "strongest_line_cm-1": 762, "its_intensity_km_per_mol": 712, "total_intensity_km_per_mol": 3052, "highest_polar_longitudinal_frequency_cm-1": 965, "lines": [{"frequency_cm-1": 70, "symmetry": "Ag", "relative_intensity": null, "raman_active": true, "kinetic_energy": "F 79%, P 20%", "motion": "shifts PF₆ groups"}, {"frequency_cm-1": 80, "symmetry": "Au", "relative_intensity": 3, "raman_active": false, "kinetic_energy": "F 49%, Ca 46%"}, {"frequency_cm-1": 87, "symmetry": "Au", "relative_intensity": 2, "raman_active": false, "kinetic_energy": "F 87%", "motion": "turns PF₆ groups"}, {"frequency_cm-1": 98, "symmetry": "Ag", "relative_intensity": null, "raman_active": true, "kinetic_energy": "F 89%", "motion": "turns PF₆ groups"}, {"frequency_cm-1": 99, "symmetry": "Au", "relative_intensity": 0, "raman_active": false, "kinetic_energy": "F 97%", "motion": "turns PF₆ groups"}, {"frequency_cm-1": 109, "symmetry": "Ag", "relative_intensity": null, "raman_active": true, "kinetic_energy": "F 92%", "motion": "turns PF₆ groups"}, {"frequency_cm-1": 117, "symmetry": "Ag", "relative_intensity": null, "raman_active": true, "kinetic_energy": "F 63%, Ca 31%"}, {"frequency_cm-1": 125, "symmetry": "Ag", "relative_intensity": null, "raman_active": true, "kinetic_energy": "F 79%", "motion": "shifts PF₆ groups"}, {"frequency_cm-1": 129, "symmetry": "Au", "relative_intensity": 0, "raman_active": false, "kinetic_energy": "F 97%", "motion": "turns PF₆ groups"}, {"frequency_cm-1": 146, "symmetry": "Ag", "relative_intensity": null, "raman_active": true, "kinetic_energy": "F 82%"}, {"frequency_cm-1": 154, "symmetry": "Au", "relative_intensity": 8, "raman_active": false, "kinetic_energy": "F 56%, Ca 41%"}, {"frequency_cm-1": 159, "symmetry": "Ag", "relative_intensity": null, "raman_active": true, "kinetic_energy": "Ca 52%, F 48%"}, {"frequency_cm-1": 169, "symmetry": "Ag", "relative_intensity": null, "raman_active": true, "kinetic_energy": "F 84%"}, {"frequency_cm-1": 170, "symmetry": "Au", "relative_intensity": 5, "raman_active": false, "kinetic_energy": "F 66%, Ca 30%"}, {"frequency_cm-1": 192, "symmetry": "Ag", "relative_intensity": null, "raman_active": true, "kinetic_energy": "Ca 69%, F 30%"}, {"frequency_cm-1": 218, "symmetry": "Au", "relative_intensity": 33, "raman_active": false, "kinetic_energy": "F 56%, Ca 44%"}, {"frequency_cm-1": 248, "symmetry": "Ag", "relative_intensity": null, "raman_active": true, "kinetic_energy": "Ca 82%, F 17%"}, {"frequency_cm-1": 284, "symmetry": "Au", "relative_intensity": 34, "raman_active": false, "kinetic_energy": "F 69%, Ca 31%"}, {"frequency_cm-1": 298, "symmetry": "Ag", "relative_intensity": null, "raman_active": true, "kinetic_energy": "F 88%"}, {"frequency_cm-1": 312, "symmetry": "Au", "relative_intensity": 5, "raman_active": false, "kinetic_energy": "F 96%", "motion": "bends PF₆ groups"}, {"frequency_cm-1": 315, "symmetry": "Au", "relative_intensity": 12, "raman_active": false, "kinetic_energy": "F 88%", "motion": "bends PF₆ groups"}, {"frequency_cm-1": 316, "symmetry": "Ag", "relative_intensity": null, "raman_active": true, "kinetic_energy": "F 98%", "motion": "bends PF₆ groups"}, {"frequency_cm-1": 320, "symmetry": "Au", "relative_intensity": 8, "raman_active": false, "kinetic_energy": "F 94%", "motion": "bends PF₆ groups"}, {"frequency_cm-1": 321, "symmetry": "Ag", "relative_intensity": null, "raman_active": true, "kinetic_energy": "F 99%", "motion": "bends PF₆ groups"}, {"frequency_cm-1": 328, "symmetry": "Au", "relative_intensity": 9, "raman_active": false, "kinetic_energy": "F 92%", "motion": "bends PF₆ groups"}, {"frequency_cm-1": 335, "symmetry": "Ag", "relative_intensity": null, "raman_active": true, "kinetic_energy": "F 98%", "motion": "bends PF₆ groups"}, {"frequency_cm-1": 340, "symmetry": "Ag", "relative_intensity": null, "raman_active": true, "kinetic_energy": "F 92%"}, {"frequency_cm-1": 451, "symmetry": "Au", "relative_intensity": 0, "raman_active": false, "kinetic_energy": "F 100%", "motion": "bends PF₆ groups"}, {"frequency_cm-1": 457, "symmetry": "Ag", "relative_intensity": null, "raman_active": true, "kinetic_energy": "F 100%", "motion": "bends PF₆ groups"}, {"frequency_cm-1": 468, "symmetry": "Au", "relative_intensity": 0, "raman_active": false, "kinetic_energy": "F 100%", "motion": "bends PF₆ groups"}, {"frequency_cm-1": 471, "symmetry": "Ag", "relative_intensity": null, "raman_active": true, "kinetic_energy": "F 100%", "motion": "bends PF₆ groups"}, {"frequency_cm-1": 483, "symmetry": "Au", "relative_intensity": 0, "raman_active": false, "kinetic_energy": "F 99%", "motion": "bends PF₆ groups"}, {"frequency_cm-1": 486, "symmetry": "Ag", "relative_intensity": null, "raman_active": true, "kinetic_energy": "F 100%", "motion": "bends PF₆ groups"}, {"frequency_cm-1": 524, "symmetry": "Ag", "relative_intensity": null, "raman_active": true, "kinetic_energy": "F 92%", "motion": "stretches P–F antisymmetrically"}, {"frequency_cm-1": 539, "symmetry": "Au", "relative_intensity": 13, "raman_active": false, "kinetic_energy": "F 79%, P 21%", "motion": "bends PF₆ groups"}, {"frequency_cm-1": 548, "symmetry": "Ag", "relative_intensity": null, "raman_active": true, "kinetic_energy": "F 85%", "motion": "bends PF₆ groups"}, {"frequency_cm-1": 550, "symmetry": "Au", "relative_intensity": 9, "raman_active": false, "kinetic_energy": "F 84%, P 16%", "motion": "bends PF₆ groups"}, {"frequency_cm-1": 556, "symmetry": "Au", "relative_intensity": 5, "raman_active": false, "kinetic_energy": "F 79%, P 20%", "motion": "bends PF₆ groups"}, {"frequency_cm-1": 557, "symmetry": "Ag", "relative_intensity": null, "raman_active": true, "kinetic_energy": "F 84%", "motion": "bends PF₆ groups"}, {"frequency_cm-1": 570, "symmetry": "Ag", "relative_intensity": null, "raman_active": true, "kinetic_energy": "F 88%", "motion": "bends PF₆ groups"}, {"frequency_cm-1": 571, "symmetry": "Au", "relative_intensity": 0, "raman_active": false, "kinetic_energy": "F 93%"}, {"frequency_cm-1": 577, "symmetry": "Au", "relative_intensity": 0, "raman_active": false, "kinetic_energy": "F 99%", "motion": "stretches P–F antisymmetrically"}, {"frequency_cm-1": 584, "symmetry": "Ag", "relative_intensity": null, "raman_active": true, "kinetic_energy": "F 97%", "motion": "stretches P–F antisymmetrically"}, {"frequency_cm-1": 743, "symmetry": "Au", "relative_intensity": 5, "raman_active": false, "kinetic_energy": "F 97%", "motion": "stretches P–F symmetrically"}, {"frequency_cm-1": 747, "symmetry": "Ag", "relative_intensity": null, "raman_active": true, "kinetic_energy": "F 98%", "motion": "stretches P–F symmetrically"}, {"frequency_cm-1": 762, "symmetry": "Au", "relative_intensity": 100, "raman_active": false, "kinetic_energy": "P 57%, F 43%", "motion": "stretches P–F antisymmetrically"}, {"frequency_cm-1": 776, "symmetry": "Au", "relative_intensity": 97, "raman_active": false, "kinetic_energy": "P 59%, F 41%", "motion": "stretches P–F antisymmetrically"}, {"frequency_cm-1": 784, "symmetry": "Ag", "relative_intensity": null, "raman_active": true, "kinetic_energy": "P 59%, F 40%", "motion": "stretches P–F antisymmetrically"}, {"frequency_cm-1": 809, "symmetry": "Ag", "relative_intensity": null, "raman_active": true, "kinetic_energy": "P 63%, F 36%", "motion": "stretches P–F antisymmetrically"}, {"frequency_cm-1": 885, "symmetry": "Au", "relative_intensity": 78, "raman_active": false, "kinetic_energy": "P 55%, F 45%", "motion": "stretches P–F antisymmetrically"}, {"frequency_cm-1": 916, "symmetry": "Ag", "relative_intensity": null, "raman_active": true, "kinetic_energy": "P 58%, F 41%", "motion": "stretches P–F antisymmetrically"}]}, "ground_state": {"method": "r²SCAN", "program": "dft", "energy_above_hull_meV_per_atom": 0, "magnetic_order": "none"}, "notes_on_the_results": {"notes": ["The second strongest line, at 776 cm⁻¹, is 97% as strong as the strongest, so a small error could make them change places.", "The Born charges, as means over directions and each element's atoms, are 2.43 for Ca, 4.04 for P and −0.92 for F. A line's dipole needn't follow from the mean Born charges, since their principal values run from −1.61 to −0.58 for F."]}, "run_times": {"this_property": ["r²SCAN DFPT Γ-point phonons, permittivity and Born charges with their ground state (18 atoms, 45 k-points, further k-points of its own for the field's response): 40 s on 16 vCPUs (AMD EPYC)."]}}